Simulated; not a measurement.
{"series": "Adsorption of the chlorosilanes on GaN(0001), with NH₂ on three in four of the top Ga atoms and NH₃ on the rest, beyond DFT", "what_changes": "the number of Cl", "about": "These values are gathered from the members' own records, and the series may have further members that aren't given here. A pair of members is compared in the methods that have both. The methods disagree on it if two put it in opposite orders, each by more than any stated margin, and it's otherwise too close to tell if one is within that margin. Signs are counted likewise. A percentage is null where the mean size is within the margin. Agreement between methods doesn't show that they're right.", "quantities": [{"quantity": "adsorption energy, in eV", "methods_and_checks": ["Plane-wave PAW DFT, with one adsorbate in a periodic slab's cell. A learned potential proposed the poses, r²SCAN+rVV10 relaxed the best, and the other functionals took its lowest structure, which they relaxed again on metals and left as it was elsewhere, so another form may be lower in them. Each value is for the lowest structure found in which the adsorbate stays whole, counted from the clean slab and the free adsorbate, and is negative for binding. A member that reacted in every start, or in effect in its lowest structure, is missing. Reactions weren't searched for and no barrier was calculated, so a member with no remark on a lower product may be only metastable too. Members can also differ in their cell, as each one's coverage shows, and unlike surfaces in their slab's thickness and in how fully they're ended. The methods beyond DFT are single points on r²SCAN+rVV10's structures. The RPA takes the whole slab and PBEsol's orbitals, and rSE adds renormalised single excitations. A CCSD(T)-corrected value is RPA+rSE's on the slab, or failing that r²SCAN+rVV10's, plus CCSD(T)'s difference from it on a capped cluster."], "members": [{"member": "SiH4", "note": "1.0 per nm²; no bond to the surface; in r²SCAN+rVV10 its class is unchecked against measurements; in RPA+rSE its class is unchecked against measurements", "RPA+rSE": -0.2, "RPA": -0.14, "r²SCAN+rVV10": -0.23, "rev-vdW-DF2": -0.19, "RPBE-D3": -0.21, "HSE06-D3": -0.26, "ωB97M-V": -0.25}, {"member": "SiCl4", "note": "1.0 per nm²; no bond to the surface; the search also met a lower product of a reaction, at -1.59 eV in r²SCAN+rVV10; in r²SCAN+rVV10 its class is unchecked against measurements; in RPA+rSE its class is unchecked against measurements", "RPA+rSE": -0.36, "RPA": -0.28, "r²SCAN+rVV10": -0.41, "rev-vdW-DF2": -0.34, "RPBE-D3": -0.37, "HSE06-D3": -0.47, "ωB97M-V": -0.45}], "agreement": {"margin": 0.05, "all methods": {"on_each_member's_sign": {"agree": 2, "disagree": 0}, "on_each_pair's_order": {"agree": 1, "disagree": 0}}, "RPA against RPA+rSE": {"on_each_member's_sign": {"agree": 2, "disagree": 0}, "on_each_pair's_order": {"agree": 1, "disagree": 0}, "mean_difference": 0.07, "mean_absolute_difference_as_percent_of_the_mean_size": 25.0, "mean_absolute_difference_in_changes_between_members_as_percent_of_their_mean_size": 12.5}, "r²SCAN+rVV10 against RPA+rSE": {"on_each_member's_sign": {"agree": 2, "disagree": 0}, "on_each_pair's_order": {"agree": 1, "disagree": 0}, "mean_difference": -0.04, "mean_absolute_difference_as_percent_of_the_mean_size": 14.3, "mean_absolute_difference_in_changes_between_members_as_percent_of_their_mean_size": 12.5}, "rev-vdW-DF2 against RPA+rSE": {"on_each_member's_sign": {"agree": 2, "disagree": 0}, "on_each_pair's_order": {"agree": 1, "disagree": 0}, "mean_difference": 0.015, "mean_absolute_difference_as_percent_of_the_mean_size": 5.4, "mean_absolute_difference_in_changes_between_members_as_percent_of_their_mean_size": 6.2}, "RPBE-D3 against RPA+rSE": {"on_each_member's_sign": {"agree": 2, "disagree": 0}, "on_each_pair's_order": {"agree": 1, "disagree": 0}, "mean_difference": -0.01, "mean_absolute_difference_as_percent_of_the_mean_size": 3.6, "mean_absolute_difference_in_changes_between_members_as_percent_of_their_mean_size": 0.0}, "HSE06-D3 against RPA+rSE": {"on_each_member's_sign": {"agree": 2, "disagree": 0}, "on_each_pair's_order": {"agree": 1, "disagree": 0}, "mean_difference": -0.085, "mean_absolute_difference_as_percent_of_the_mean_size": 30.4, "mean_absolute_difference_in_changes_between_members_as_percent_of_their_mean_size": 31.2}, "ωB97M-V against RPA+rSE": {"on_each_member's_sign": {"agree": 2, "disagree": 0}, "on_each_pair's_order": {"agree": 1, "disagree": 0}, "mean_difference": -0.07, "mean_absolute_difference_as_percent_of_the_mean_size": 25.0, "mean_absolute_difference_in_changes_between_members_as_percent_of_their_mean_size": 25.0}}}]}